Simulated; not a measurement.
{"series": "Pairs of Mg on a site of Hf with a defect on a site of Hf in monoclinic HfO2, at the charge -1", "what_changes": "the partner", "about": "These values are gathered from the members' own records, and the series may have further members that aren't given here. A pair of members is compared in the methods that have both. The methods disagree on it if two put it in opposite orders, each by more than any stated margin, and it's otherwise too close to tell if one is within that margin. Signs are counted likewise. A percentage is null where the mean size is within the margin. Agreement between methods doesn't show that they're right.", "quantities": [{"quantity": "the relaxation volume with the Fermi level tied to the valence band's edge, in Å³", "methods_and_checks": ["Plane-wave PAW DFT, from supercells' stresses, with each method on its own lattice. Against measurements, and as a share of their mean size, HSE06 missed the volumes of 12 dopants in Si, Ge, GaAs and diamond by 20% on average, the pressure shifts of 16 levels in Si, Ge, GaAs and InP by 19%, and the traceless dipoles of 6 defects in Si and diamond by 26%, with every clear sign right. Most of those levels' shifts are largely the band's own. No other host was checked, and so no oxide or nitride."], "members": [{"member": "In on a site of Hf", "HSE06": 2.3, "DD-r²SCAN": 3.8, "r²SCAN": 3.9}, {"member": "Nb on a site of Hf", "HSE06": -3.7, "DD-r²SCAN": -2.9, "r²SCAN": -2.8}, {"member": "Sc on a site of Hf", "HSE06": -0.6, "DD-r²SCAN": 1.1, "r²SCAN": 0.9}, {"member": "Ta on a site of Hf", "HSE06": -3.5, "DD-r²SCAN": -2.8, "r²SCAN": -2.8}, {"member": "W on a site of Hf", "HSE06": -4.3, "DD-r²SCAN": -3.3, "r²SCAN": -3.3}, {"member": "Y on a site of Hf", "HSE06": 6.1, "DD-r²SCAN": 8.3, "r²SCAN": 8.2}], "agreement": {"margin": 0.7, "all methods": {"on_each_member's_sign": {"agree": 5, "disagree": 0, "too_close_to_tell": 1}, "on_each_pair's_order": {"agree": 12, "disagree": 0, "too_close_to_tell": 3}}, "DD-r²SCAN against HSE06": {"on_each_member's_sign": {"agree": 5, "disagree": 0, "too_close_to_tell": 1}, "on_each_pair's_order": {"agree": 12, "disagree": 0, "too_close_to_tell": 3}, "mean_difference": 1.32, "mean_absolute_difference_as_percent_of_the_mean_size": 38.5, "mean_absolute_difference_in_changes_between_members_as_percent_of_their_mean_size": 14.7}, "r²SCAN against HSE06": {"on_each_member's_sign": {"agree": 5, "disagree": 0, "too_close_to_tell": 1}, "on_each_pair's_order": {"agree": 12, "disagree": 0, "too_close_to_tell": 3}, "mean_difference": 1.3, "mean_absolute_difference_as_percent_of_the_mean_size": 38.0, "mean_absolute_difference_in_changes_between_members_as_percent_of_their_mean_size": 13.2}}}]}